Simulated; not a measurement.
{"formula": "Zr6C4As", "space_group": "Cmcm", "property": "Bader charges", "method": {"name": "r²SCAN, with Bader's analysis of the density", "program": "our DFT code", "known_error": "In our tests on over 100 crystals, our DFT code's and VASP's mean charges of an element differed by 0.01 e in the median, and by about 0.3 e at most, in perchlorates, where our DFT code's match a calculation with all the electrons."}, "notes": ["Sites are numbered by element in the order of the structure's list, and are given only where an element's atoms differ by 0.05 e or more.", "A Bader charge is not an oxidation state: in a salt it's usually smaller, and in an alloy it also counts how the atoms share the space.", "Our own script averages the atoms' charges, and gives any maximum of the density on a bond between two like atoms of a non-metal or metalloid to those atoms.", "Electrons between the atoms, as in an electride, count as an atom's unless the density has a maximum there."], "structure": {"cell": {"a": 3.425, "b": 11.143, "c": 17.459}, "sites": [["Zr", "4a", 0, 0, 0], ["Zr", "4c", 0, 0.1532, 0.25], ["Zr", "8f", 0, 0.2747, 0.5777], ["Zr", "8f", 0, 0.462, 0.1511], ["C", "8f", 0, 0.0898, 0.1238], ["C", "8f", 0, 0.3609, 0.0401], ["As", "4c", 0, 0.8377, 0.25]], "relaxed_in": "r²SCAN", "starting_structure": "a guess, made by putting other elements into another crystal's structure, and relaxing or resizing it with learned potentials"}, "values": {"mean_charges_e": {"Zr": 1.71, "C": -2.12, "As": -1.75}, "charges_of_unlike_sites_e": {"Zr1": 1.91, "Zr2": 1.28, "Zr3": 1.88, "Zr4": 1.64}, "mean_basin_volumes_Å3": {"Zr": 13.4, "C": 15.1, "As": 25.5}}, "ground_state": {"method": "r²SCAN", "program": "our DFT code", "energy_above_hull_meV_per_atom": 0, "magnetic_order": "none"}, "run_times": {"this_property": ["Our DFT code, r²SCAN single point with Bader charges (22 atoms, 300 k-points): 23 s on 16 vCPUs (AMD EPYC)."]}}